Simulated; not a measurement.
{"series": "Adsorption of the chlorosilanes on Si(111), with one H on each top Si atom", "what_changes": "the number of Cl", "about": "These values are gathered from the members' own records, and the series may have further members that aren't given here. A pair of members is compared in the methods that have both. The methods disagree on it if two put it in opposite orders, each by more than any stated margin, and it's otherwise too close to tell if one is within that margin. Signs are counted likewise. A percentage is null where the mean size is within the margin. Agreement between methods doesn't show that they're right.", "quantities": [{"quantity": "adsorption energy, in eV", "methods_and_checks": ["Plane-wave PAW DFT, with one adsorbate in a periodic slab's cell. A learned potential proposed the poses, r²SCAN+rVV10 relaxed the best, and the other functionals took its lowest structure, which they relaxed again on metals and left as it was elsewhere, so another form may be lower in them. Each value is for the lowest structure found in which the adsorbate stays whole, counted from the clean slab and the free adsorbate, and is negative for binding. A member that reacted in every start, or in effect in its lowest structure, is missing. Reactions weren't searched for and no barrier was calculated, so a member with no remark on a lower product may be only metastable too. Members can also differ in their cell, as each one's coverage shows, and unlike surfaces in their slab's thickness and in how fully they're ended."], "members": [{"member": "SiH4", "note": "0.9 per nm²; no bond to the surface; its class is unchecked against measurements", "r²SCAN+rVV10": -0.12, "rev-vdW-DF2": -0.14, "RPBE-D3": -0.14, "HSE06-D3": -0.21, "ωB97M-V": -0.17}, {"member": "SiH3Cl", "note": "0.9 per nm²; no bond to the surface; its class is unchecked against measurements", "r²SCAN+rVV10": -0.18, "rev-vdW-DF2": -0.2, "RPBE-D3": -0.21, "HSE06-D3": -0.29, "ωB97M-V": -0.24}, {"member": "SiHCl3", "note": "0.9 per nm²; no bond to the surface; its class is unchecked against measurements", "r²SCAN+rVV10": -0.25, "rev-vdW-DF2": -0.27, "RPBE-D3": -0.28, "HSE06-D3": -0.39, "ωB97M-V": -0.32}, {"member": "SiCl4", "note": "0.9 per nm²; no bond to the surface; its class is unchecked against measurements", "r²SCAN+rVV10": -0.26, "rev-vdW-DF2": -0.28, "RPBE-D3": -0.29, "HSE06-D3": -0.41, "ωB97M-V": -0.34}], "agreement": {"margin": 0.05, "all methods": {"on_each_member's_sign": {"agree": 4, "disagree": 0}, "on_each_pair's_order": {"agree": 5, "disagree": 0, "too_close_to_tell": 1}}, "rev-vdW-DF2 against r²SCAN+rVV10": {"on_each_member's_sign": {"agree": 4, "disagree": 0}, "on_each_pair's_order": {"agree": 5, "disagree": 0, "too_close_to_tell": 1}, "mean_difference": -0.02, "mean_absolute_difference_as_percent_of_the_mean_size": 9.9, "mean_absolute_difference_in_changes_between_members_as_percent_of_their_mean_size": 0.0}, "RPBE-D3 against r²SCAN+rVV10": {"on_each_member's_sign": {"agree": 4, "disagree": 0}, "on_each_pair's_order": {"agree": 5, "disagree": 0, "too_close_to_tell": 1}, "mean_difference": -0.0275, "mean_absolute_difference_as_percent_of_the_mean_size": 13.6, "mean_absolute_difference_in_changes_between_members_as_percent_of_their_mean_size": 6.1}, "HSE06-D3 against r²SCAN+rVV10": {"on_each_member's_sign": {"agree": 4, "disagree": 0}, "on_each_pair's_order": {"agree": 5, "disagree": 0, "too_close_to_tell": 1}, "mean_difference": -0.122, "mean_absolute_difference_as_percent_of_the_mean_size": 60.5, "mean_absolute_difference_in_changes_between_members_as_percent_of_their_mean_size": 42.9}, "ωB97M-V against r²SCAN+rVV10": {"on_each_member's_sign": {"agree": 4, "disagree": 0}, "on_each_pair's_order": {"agree": 5, "disagree": 0, "too_close_to_tell": 1}, "mean_difference": -0.065, "mean_absolute_difference_as_percent_of_the_mean_size": 32.1, "mean_absolute_difference_in_changes_between_members_as_percent_of_their_mean_size": 20.4}}}]}